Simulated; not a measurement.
{"series": "Interstitials diffusing along the (112)[1-10] symmetric tilt boundary of WSi2 (C11b)", "what_changes": "the moving element", "about": "These values are gathered from the members' own records, and the series may have further members that aren't given here. A pair of members is compared in the methods that have both. The methods disagree on it if two put it in opposite orders, each by more than any stated margin, and it's otherwise too close to tell if one is within that margin. Signs are counted likewise. A percentage is null where the mean size is within the margin. Agreement between methods doesn't show that they're right.", "quantities": [{"quantity": "migration barrier in the easiest direction, in eV", "methods_and_checks": ["r²SCAN forms and saddles in the DFT code, from a learned potential's search, with the other methods as single points on those structures, scaled to their own lattices. They're at 0 K, with one defect in a small periodic cell. Each migration barrier counts from the lowest state in its own cell, so a boundary that binds the mover can have a higher one than the crystal and still carry more. A migration barrier leaves out the cost of forming the defect. Antisites weren't sought beside a guest, while one of the host's own defects stands for any small group that was found with that atom less or more. Too few measurements could be compared to pass or fail our migration barriers in conducting compounds. The mean error of r²SCAN was 1.56 eV for 3 loosely measured activation energies of guests in films of TiN (205% of their size, with all of ours too high). Such measurements disagree widely, and a film may have open gaps between its grains."], "members": [{"member": "H as an interstitial", "r²SCAN": 0.72, "PBEsol": 0.84, "RPBE": 0.72}, {"member": "B as an interstitial", "note": "For B as an interstitial, at the boundary: its route along [11-1] passes a form with an atom on another element's site, and such routes weren't sought systematically.", "r²SCAN": 2.04, "PBEsol": 2.12, "RPBE": 2.01}, {"member": "C as an interstitial", "r²SCAN": 1.41, "PBEsol": 1.52, "RPBE": 1.42}, {"member": "N as an interstitial", "r²SCAN": 0.93, "PBEsol": 0.95, "RPBE": 0.95}, {"member": "O as an interstitial", "note": "For O as an interstitial, at the boundary: its lowest form also has Si of the clean cell over 0.7 Å from any site, as when the guest pushes an atom aside or takes its place. Its routes don't pass that form, so its barriers assume equilibrium between the forms, and leaving it may take more.", "r²SCAN": 1.13, "PBEsol": 1.16, "RPBE": 1.05}, {"member": "F as an interstitial", "note": "For F as an interstitial, at the boundary: its lowest form also has Si of the clean cell over 0.7 Å from any site, as when the guest pushes an atom aside or takes its place.", "r²SCAN": 1.53, "PBEsol": 1.33, "RPBE": 1.27}, {"member": "the Si interstitial", "r²SCAN": 1.11, "PBEsol": 1.2, "RPBE": 1.08}, {"member": "the W interstitial", "note": "For the W interstitial, at the boundary: its route along [1-10] passes a form with an atom on another element's site, and such routes weren't sought systematically.", "r²SCAN": 2.28, "PBEsol": 2.26, "RPBE": 2.06}], "agreement": {"margin": 0.05, "all methods": {"on_each_member's_sign": {"agree": 8, "disagree": 0}, "on_each_pair's_order": {"agree": 25, "disagree": 1, "too_close_to_tell": 2}}, "PBEsol against r²SCAN": {"on_each_member's_sign": {"agree": 8, "disagree": 0}, "on_each_pair's_order": {"agree": 26, "disagree": 1, "too_close_to_tell": 1}, "mean_difference": 0.0287, "mean_absolute_difference_as_percent_of_the_mean_size": 6.0, "mean_absolute_difference_in_changes_between_members_as_percent_of_their_mean_size": 17.5}, "RPBE against r²SCAN": {"on_each_member's_sign": {"agree": 8, "disagree": 0}, "on_each_pair's_order": {"agree": 25, "disagree": 1, "too_close_to_tell": 2}, "mean_difference": -0.0737, "mean_absolute_difference_as_percent_of_the_mean_size": 5.8, "mean_absolute_difference_in_changes_between_members_as_percent_of_their_mean_size": 18.6}}}, {"quantity": "segregation energy of the lowest state, in eV (negative where it's bound)", "methods_and_checks": ["r²SCAN forms and saddles in the DFT code, from a learned potential's search, with the other methods as single points on those structures, scaled to their own lattices. They're at 0 K, with one defect in a small periodic cell. Each migration barrier counts from the lowest state in its own cell, so a boundary that binds the mover can have a higher one than the crystal and still carry more. A migration barrier leaves out the cost of forming the defect. Antisites weren't sought beside a guest, while one of the host's own defects stands for any small group that was found with that atom less or more. Too few measurements could be compared to pass or fail our migration barriers in conducting compounds. The mean error of r²SCAN was 1.56 eV for 3 loosely measured activation energies of guests in films of TiN (205% of their size, with all of ours too high). Such measurements disagree widely, and a film may have open gaps between its grains. The perfect crystal's energy, from which a segregation energy counts, is corrected to a cell of 432 sites, by a method's own change there, or else by that of r²SCAN (or RPBE, for RPBE+D4). In MoSi2 and WSi2 a defect's energy can converge slowly with the cell's size. So a weak binding's sign may differ at a lower coverage. "], "members": [{"member": "H as an interstitial", "r²SCAN": -1.05, "PBEsol": -1.07, "RPBE": -1.02}, {"member": "B as an interstitial", "note": "For B as an interstitial, at the boundary: its route along [11-1] passes a form with an atom on another element's site, and such routes weren't sought systematically.", "r²SCAN": -1.86, "PBEsol": -1.99, "RPBE": -1.88}, {"member": "C as an interstitial", "r²SCAN": -2.2, "PBEsol": -2.22, "RPBE": -1.97}, {"member": "N as an interstitial", "r²SCAN": -1.47, "PBEsol": -1.32, "RPBE": -1.28}, {"member": "O as an interstitial", "note": "For O as an interstitial, at the boundary: its lowest form also has Si of the clean cell over 0.7 Å from any site, as when the guest pushes an atom aside or takes its place. Its routes don't pass that form, so its barriers assume equilibrium between the forms, and leaving it may take more.", "r²SCAN": -2.04, "PBEsol": -1.89, "RPBE": -1.87}, {"member": "F as an interstitial", "note": "For F as an interstitial, at the boundary: its lowest form also has Si of the clean cell over 0.7 Å from any site, as when the guest pushes an atom aside or takes its place.", "r²SCAN": -3.25, "PBEsol": -3.4, "RPBE": -3.23}, {"member": "the Si interstitial", "r²SCAN": -4.26, "PBEsol": -4.51, "RPBE": -4.18}, {"member": "the W interstitial", "note": "For the W interstitial, at the boundary: its route along [1-10] passes a form with an atom on another element's site, and such routes weren't sought systematically. For the W interstitial, in the perfect crystal: its route in any direction passes a form with an atom on another element's site, and such routes weren't sought systematically.", "r²SCAN": -6.1, "PBEsol": -6.33, "RPBE": -5.81}], "agreement": {"margin": 0.05, "all methods": {"on_each_member's_sign": {"agree": 8, "disagree": 0}, "on_each_pair's_order": {"agree": 27, "disagree": 1}}, "PBEsol against r²SCAN": {"on_each_member's_sign": {"agree": 8, "disagree": 0}, "on_each_pair's_order": {"agree": 27, "disagree": 1}, "mean_difference": -0.0625, "mean_absolute_difference_as_percent_of_the_mean_size": 4.9, "mean_absolute_difference_in_changes_between_members_as_percent_of_their_mean_size": 9.7}, "RPBE against r²SCAN": {"on_each_member's_sign": {"agree": 8, "disagree": 0}, "on_each_pair's_order": {"agree": 27, "disagree": 0, "too_close_to_tell": 1}, "mean_difference": 0.124, "mean_absolute_difference_as_percent_of_the_mean_size": 4.6, "mean_absolute_difference_in_changes_between_members_as_percent_of_their_mean_size": 7.1}}}, {"quantity": "migration barrier in the easiest direction less the perfect crystal's, in eV", "methods_and_checks": ["r²SCAN forms and saddles in the DFT code, from a learned potential's search, with the other methods as single points on those structures, scaled to their own lattices. They're at 0 K, with one defect in a small periodic cell. Each migration barrier counts from the lowest state in its own cell, so a boundary that binds the mover can have a higher one than the crystal and still carry more. A migration barrier leaves out the cost of forming the defect. Antisites weren't sought beside a guest, while one of the host's own defects stands for any small group that was found with that atom less or more. Too few measurements could be compared to pass or fail our migration barriers in conducting compounds. The mean error of r²SCAN was 1.56 eV for 3 loosely measured activation energies of guests in films of TiN (205% of their size, with all of ours too high). Such measurements disagree widely, and a film may have open gaps between its grains."], "members": [{"member": "H as an interstitial", "r²SCAN": 0.41, "PBEsol": 0.46, "RPBE": 0.41}, {"member": "B as an interstitial", "note": "For B as an interstitial, at the boundary: its route along [11-1] passes a form with an atom on another element's site, and such routes weren't sought systematically."}, {"member": "C as an interstitial", "r²SCAN": 0.53, "PBEsol": 0.6, "RPBE": 0.63}, {"member": "N as an interstitial", "r²SCAN": 0.05, "PBEsol": 0.1, "RPBE": 0.13}, {"member": "O as an interstitial", "note": "For O as an interstitial, at the boundary: its lowest form also has Si of the clean cell over 0.7 Å from any site, as when the guest pushes an atom aside or takes its place. Its routes don't pass that form, so its barriers assume equilibrium between the forms, and leaving it may take more.", "r²SCAN": 0.17, "PBEsol": 0.2, "RPBE": 0.17}, {"member": "F as an interstitial", "note": "For F as an interstitial, at the boundary: its lowest form also has Si of the clean cell over 0.7 Å from any site, as when the guest pushes an atom aside or takes its place.", "PBEsol": 1.03, "RPBE": 0.99}, {"member": "the Si interstitial", "r²SCAN": 0.66, "PBEsol": 0.77, "RPBE": 0.68}, {"member": "the W interstitial", "note": "For the W interstitial, at the boundary: its route along [1-10] passes a form with an atom on another element's site, and such routes weren't sought systematically. For the W interstitial, in the perfect crystal: its route in any direction passes a form with an atom on another element's site, and such routes weren't sought systematically.", "r²SCAN": 0.63, "PBEsol": 0.68, "RPBE": 0.51}]}, {"quantity": "activation energy of that mover's dilute flux in the easiest direction less the perfect crystal's, in eV (with the segregation energy counted)", "methods_and_checks": ["r²SCAN forms and saddles in the DFT code, from a learned potential's search, with the other methods as single points on those structures, scaled to their own lattices. They're at 0 K, with one defect in a small periodic cell. Each migration barrier counts from the lowest state in its own cell, so a boundary that binds the mover can have a higher one than the crystal and still carry more. A migration barrier leaves out the cost of forming the defect. Antisites weren't sought beside a guest, while one of the host's own defects stands for any small group that was found with that atom less or more. Too few measurements could be compared to pass or fail our migration barriers in conducting compounds. The mean error of r²SCAN was 1.56 eV for 3 loosely measured activation energies of guests in films of TiN (205% of their size, with all of ours too high). Such measurements disagree widely, and a film may have open gaps between its grains. The perfect crystal's energy, from which a segregation energy counts, is corrected to a cell of 432 sites, by a method's own change there, or else by that of r²SCAN (or RPBE, for RPBE+D4). In MoSi2 and WSi2 a defect's energy can converge slowly with the cell's size. So a weak binding's sign may differ at a lower coverage. "], "members": [{"member": "H as an interstitial", "r²SCAN": -0.63, "PBEsol": -0.61, "RPBE": -0.6}, {"member": "B as an interstitial", "note": "For B as an interstitial, at the boundary: its route along [11-1] passes a form with an atom on another element's site, and such routes weren't sought systematically.", "r²SCAN": -1.54, "PBEsol": -1.41, "RPBE": -1.26}, {"member": "C as an interstitial", "r²SCAN": -1.67, "PBEsol": -1.63, "RPBE": -1.35}, {"member": "N as an interstitial", "r²SCAN": -1.43, "PBEsol": -1.22, "RPBE": -1.15}, {"member": "O as an interstitial", "note": "For O as an interstitial, at the boundary: its lowest form also has Si of the clean cell over 0.7 Å from any site, as when the guest pushes an atom aside or takes its place. Its routes don't pass that form, so its barriers assume equilibrium between the forms, and leaving it may take more.", "r²SCAN": -1.87, "PBEsol": -1.69, "RPBE": -1.7}, {"member": "F as an interstitial", "note": "For F as an interstitial, at the boundary: its lowest form also has Si of the clean cell over 0.7 Å from any site, as when the guest pushes an atom aside or takes its place.", "r²SCAN": -2.04, "PBEsol": -2.37, "RPBE": -2.23}, {"member": "the Si interstitial", "r²SCAN": -3.6, "PBEsol": -3.75, "RPBE": -3.5}, {"member": "the W interstitial", "note": "For the W interstitial, at the boundary: its route along [1-10] passes a form with an atom on another element's site, and such routes weren't sought systematically. For the W interstitial, in the perfect crystal: its route in any direction passes a form with an atom on another element's site, and such routes weren't sought systematically.", "r²SCAN": -5.48, "PBEsol": -5.65, "RPBE": -5.3}], "agreement": {"margin": 0.05, "all methods": {"on_each_member's_sign": {"agree": 8, "disagree": 0}, "on_each_pair's_order": {"agree": 28, "disagree": 0}}, "PBEsol against r²SCAN": {"on_each_member's_sign": {"agree": 8, "disagree": 0}, "on_each_pair's_order": {"agree": 28, "disagree": 0}, "mean_difference": -0.00875, "mean_absolute_difference_as_percent_of_the_mean_size": 6.7, "mean_absolute_difference_in_changes_between_members_as_percent_of_their_mean_size": 13.7}, "RPBE against r²SCAN": {"on_each_member's_sign": {"agree": 8, "disagree": 0}, "on_each_pair's_order": {"agree": 28, "disagree": 0}, "mean_difference": 0.146, "mean_absolute_difference_as_percent_of_the_mean_size": 8.5, "mean_absolute_difference_in_changes_between_members_as_percent_of_their_mean_size": 11.5}}}]}